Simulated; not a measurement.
{"material": "Pnma TiSi(110) on P4₁2₁2 TeO₂(100)", "family": "metals on semiconductors and insulators", "design": {"substrate": "TeO2", "film": "TiSi", "fit": 1}, "method": "One abrupt interface between two stoichiometric slabs in vacuum, at 0 K, with the film strained to the substrate. Indices are on the axes of each space group's standard setting. Each crystal was relaxed beforehand in r²SCAN+rVV10 in VASP. The learned potential PET-MAD ranked its faces and endings, and with D3 chose the arrangement, and but for magnetic metals and some other magnets set the film's thinning and inner displacements and each slab's far face, which DFT holds as they are. r²SCAN+rVV10 in our DFT code (PAW, 480 eV, dipole correction) relaxed up to 6 Å on each side of the interface, and the same atoms of each slab alone, for up to three pairs of endings. The values are those of the pair with the highest work of separation less the cost of its two cuts, which is the potential's less what the bare slabs gain in DFT. Band edges are those of the unstrained bulk crystals in HSE06, plus any spin–orbit shift from r²SCAN in VASP, lined up by the atoms' potentials in each slab's middle, and followed to the interface along any field there.", "check_against_measurements": {"summary": "The barriers were compared with published measurements on 249 pairs, whatever face was measured and with a pair's two barriers related by its measured gap, and were 0.45 eV off for electrons and 0.53 for holes (root mean square), with the largest misses on wide gaps. Their differences between two substrates under one metal beat predicting none, though for electrons only narrowly without the gaps of over 5 eV, but those between two metals on one substrate didn't: they were 0.44 eV off against 0.38, though 70% of those measured at 0.2 eV or more had the right sign. The works were compared with those of 62 pairs, mostly from liquid drops on ceramics or glass and then raised by 28% (the median by which the solid metals' calculated surface energies exceed their liquids' measured surface tensions), and were 0.76 J/m² too high on average, most of all on nitrides, SiC and diamond, and their differences were worse than predicting none (1.04 against 0.54 J/m²). The dipole is unchecked. Where two metals' barriers were calculated to differ by 0.65 eV or more, the measured difference was typically a third of that, so a ranking of metals is the calculation's, and may not hold in real contacts. The 25 electron barriers that were calculated at 0.6 eV or less, with 1.5 eV or more for holes, were 0.5 eV too low on average. About a fifth of the library was added after this comparison: most of its magnets, ordered alloys and semimetals, every crystal of over 24 atoms, and those with Pr, Nd or a noble gas. Eleven electron barriers with those metals, seven of them Cr's, were then 0.77 eV off, or 0.43 without Cr on BN, which was 2.2 eV too low. Three more were stopped unfinished.", "properties": {"electron barrier": {"bar": "missed, with an error in a change of substrate of 0.63 eV, against a bar of 0.40 and 1.31 for predicting no change", "least_change_taken_as_resolved": "0.65 eV"}, "hole barrier": {"bar": "missed, with an error in a change of substrate of 0.80 eV, against a bar of 0.40 and 1.71 for predicting no change", "least_change_taken_as_resolved": "0.8 eV"}}, "failed": {"a barrier's change between two metals on one substrate": "an error of 0.44 eV, against a bar of 0.40 and 0.38 for predicting no change", "work of separation": "an error in a change of 1.04 J/m², against a bar of 0.45 and 0.54 for predicting no change"}}, "known_limit": "Against measurements of liquid metals on crystals with a gap, this method's works of separation did worse than predicting no change. They are those of ideal, clean faces, and can be many times the measured ones, above all on diamond, SiC and nitrides.", "warnings": ["Nothing tests how far the two crystals would react in time, or whether this interface could be grown. Other faces, endings or oxygen contents can give very different values."], "caution": "Some of these results are doubtful; see the notes after them.", "substrate": {"formula": "TeO2", "space_group": "P4_12_12", "lattice_lengths_A": [4.776, 4.776, 7.6], "face": "(100)", "cells_in_the_ending": 1, "outer_planes_before_relaxing": "Te, O at 0.5 Å, O₂ at 1.1 Å, O at 1.6 Å (the cut goes through a plane of Te₂, and leaves it partly filled, with Te)", "on_the_relaxed_bare_face": "each element's outermost atom lies at a depth of 0.0 Å for Te and 0.2 Å for O", "hse06_gap_eV": 4.13, "r2scan_rvv10_gap_without_spin_orbit_coupling_eV": 3.46, "spin_orbit_coupling_included": true, "bare_ionisation_energy_eV": 6.53, "bare_electron_affinity_eV": 2.4}, "film": {"formula": "TiSi", "space_group": "Pnma", "lattice_lengths_A": [6.5, 3.627, 4.988], "face": "(110)", "cells_in_the_ending": 1, "outer_planes_before_relaxing": "Ti, Si₂ at 0.6 Å, Ti at 1.1 Å, Ti at 1.6 Å", "on_the_relaxed_bare_face": "each element's outermost atom lies at a depth of 0.0 Å for Ti and 0.1 Å for Si", "note": "The lattice lengths are the unstrained crystal's, and the bare levels the strained film's.", "bare_work_function_eV": 4.06}, "fit": "1 cell of TiSi(110) on 1 of TeO₂(100), with [001] along [010], in 36.3 Å² and 80 atoms; the film is strained by +2.1% and −4.2% in the plane and +0.9% along its normal", "values": {"electron_barrier_eV": 1.26, "hole_barrier_eV": 2.87, "work_of_separation_J_per_m2": 3.26, "shortest_distance_across_A": 1.68, "interface_dipole_eV": 0.39}, "standard_errors": {"work_of_separation_J_per_m2": 0.02, "electron_barrier_eV": 0.01, "hole_barrier_eV": 0.01, "interface_dipole_eV": 0.16, "shortest_distance_across_A": 0.01}, "definitions": {"electron_barrier_eV": "The substrate's conduction edge less the Fermi level.", "hole_barrier_eV": "The Fermi level less the substrate's valence edge.", "work_of_separation_J_per_m2": "The energy to part the interface into two relaxed slabs, with the film still strained.", "shortest_distance_across_A": "The shortest distance between an atom of the substrate and one of the film.", "interface_dipole_eV": "How far joining raises the film's levels against the substrate's, from where a common vacuum level puts them.", "standard_errors": "Rough allowances for tied endings, a field in a slab, charge in r²SCAN's bands or a semimetal's gap on the k-mesh. They aren't statistical, and leave out the method's own error."}, "search": ["the learned potential PET-MAD, with D3's dispersion, relaxed 64 placings of 2 pairs of endings, and has a work of separation of 3.49 J/m² for this one", "TeO₂ ends, before relaxing and in one cell of its face, in Te, O at 0.5 Å, O₂ at 1.1 Å, O at 1.6 Å (the cut goes through a plane of Te₂, and leaves it partly filled, with Te)", "TiSi ends, before relaxing and in one cell of its face, in Ti, Si₂ at 0.6 Å, Ti at 1.1 Å, Ti at 1.6 Å"], "other_endings": ["in the same DFT with TiSi ending in Si, Ti at 0.4 Å, Ti at 0.9 Å, Si₂ at 1.4 Å (the cut goes through a plane of Si₂, and leaves it partly filled, with Si), which ranks 0.00 J/m² behind: electron barrier 1.25 eV, hole barrier 2.88 eV, dipole +0.71 eV and work of separation 3.30 J/m², with a bare work function of 4.36 eV for TiSi and Si–O nearest across (its joined cell's furthest atom, of O, moved 3.32 Å; less sure, for a rearranged joined cell and the start of a reaction or of mixing)", "another pair of endings ties with the first, in this ranking or in the potential's alone, so its values could have come first"], "bonding": "shortest distance across 1.68 Å (Si–O, the film's atom first); contacts within 1.17 times their covalent radii and 0.7 Å of both atoms' shortest: Si–O 5.5 per nm² at 1.68–1.71 Å, Ti–O 11.0 per nm² at 1.93–2.04 Å, Ti–Te 2.8 per nm² at 2.81 Å", "structure": {"cell_A": [[4.776, 0.0, 0.0], [0.0, 7.6, 0.0], [0.0, 0.0, 46.08]], "symbols": "Te O O O O Te Te O O O O Te Te O O O O Te Te O O O O Te Te O O O O Te Te O O O O Te Te O O O O Te Te O O O O Te Ti Si Si Ti Ti Si Si Ti Ti Si Si Ti Ti Si Si Ti Ti Si Si Ti Ti Si Si Ti Ti Si Si Ti Ti Si Si Ti", "substrate_atoms": 48, "positions_from_the_learned_potential_A": [[4.68, 7.51, 7.02], [3.18, 6.4, 7.2], [1.65, 4.14, 7.99], [4.06, 1.51, 7.76], [0.88, 6.99, 8.58], [2.24, 5.55, 8.98], [2.48, 2.03, 9.23], [3.62, 3.41, 9.81], [0.72, 5.25, 10.41], [3.12, 0.58, 10.32], [1.24, 2.41, 10.88], [0.12, 3.82, 11.48], [4.64, 0.01, 11.64], [3.52, 6.19, 12.19], [1.73, 4.29, 12.74], [4.12, 1.41, 12.82], [1.16, 7.11, 13.32], [2.28, 5.7, 13.86], [2.5, 1.9, 14.08], [3.62, 3.31, 14.63], [0.66, 5.21, 15.13], [3.04, 0.49, 15.21], [1.23, 2.39, 15.71], [0.11, 3.8, 16.25], [4.67, 0.0, 16.47], [3.54, 6.19, 17.02], [1.73, 4.29, 17.52], [4.12, 1.41, 17.59], [1.16, 7.11, 18.09], [2.28, 5.7, 18.64], [2.5, 1.9, 18.86], [3.62, 3.31, 19.41], [0.66, 5.21, 19.91], [3.04, 0.49, 19.98], [1.25, 2.41, 20.59], [0.05, 3.81, 21.02], [4.73, 0.1, 21.34], [3.55, 6.22, 21.88], [1.49, 4.43, 22.5], [4.0, 1.53, 22.37], [1.15, 7.23, 22.92], [2.39, 5.79, 23.42], [2.85, 2.23, 23.93], [3.66, 3.9, 23.84], [2.55, 7.45, 26.77], [4.14, 1.44, 25.09], [2.19, 2.69, 26.1], [0.3, 5.31, 26.16], [2.3, 5.12, 39.06], [4.67, 4.16, 38.93], [2.16, 7.57, 38.73], [4.63, 6.69, 38.03], [1.1, 2.13, 37.65], [3.54, 1.32, 37.4], [1.14, 4.59, 36.96], [3.47, 3.76, 36.55], [2.22, 6.79, 36.13], [4.52, 5.94, 35.64], [2.17, 1.64, 35.42], [4.62, 0.82, 34.98], [1.1, 3.82, 34.52], [3.56, 3.0, 34.09], [1.18, 6.29, 33.83], [3.49, 5.47, 33.39], [2.23, 0.9, 32.95], [4.54, 0.06, 32.52], [2.15, 3.37, 32.23], [4.62, 2.53, 31.81], [1.11, 5.56, 31.36], [3.57, 4.73, 30.94], [1.19, 0.44, 30.67], [3.51, 7.2, 30.23], [2.21, 2.63, 29.76], [4.53, 1.78, 29.36], [2.22, 5.1, 29.01], [4.67, 4.22, 28.72], [1.13, 7.4, 28.21], [3.61, 6.52, 27.7], [1.13, 2.42, 27.42], [3.54, 1.53, 26.9]], "relaxed_positions_A": [[4.68, 7.51, 7.02], [3.18, 6.4, 7.2], [1.65, 4.14, 7.99], [4.06, 1.51, 7.76], [0.88, 6.99, 8.58], [2.24, 5.55, 8.98], [2.48, 2.03, 9.23], [3.62, 3.41, 9.81], [0.72, 5.25, 10.41], [3.12, 0.58, 10.32], [1.24, 2.41, 10.88], [0.12, 3.82, 11.48], [4.64, 0.01, 11.64], [3.52, 6.19, 12.19], [1.73, 4.29, 12.74], [4.12, 1.41, 12.82], [1.16, 7.11, 13.32], [2.28, 5.7, 13.86], [2.5, 1.9, 14.08], [3.62, 3.31, 14.63], [0.66, 5.21, 15.13], [3.04, 0.49, 15.21], [1.23, 2.39, 15.71], [0.11, 3.8, 16.25], [4.67, 0.0, 16.47], [3.54, 6.19, 17.02], [1.73, 4.29, 17.52], [4.12, 1.41, 17.59], [1.16, 7.11, 18.09], [2.28, 5.7, 18.64], [2.5, 1.9, 18.86], [3.62, 3.31, 19.41], [0.66, 5.21, 19.91], [3.04, 0.49, 19.98], [1.25, 2.41, 20.56], [0.07, 3.81, 21.03], [4.74, 0.08, 21.36], [3.57, 6.2, 21.87], [1.52, 4.42, 22.43], [4.03, 1.5, 22.38], [1.15, 7.19, 22.9], [2.4, 5.75, 23.39], [2.87, 2.21, 23.95], [3.65, 3.88, 23.83], [2.65, 7.37, 26.78], [4.18, 1.45, 25.08], [2.21, 2.65, 26.06], [0.39, 5.29, 26.14], [2.32, 5.08, 39.09], [4.69, 4.12, 38.97], [2.18, 7.54, 38.76], [4.65, 6.65, 38.07], [1.12, 2.1, 37.68], [3.56, 1.29, 37.43], [1.17, 4.55, 37.0], [3.49, 3.72, 36.58], [2.24, 6.75, 36.17], [4.54, 5.9, 35.68], [2.19, 1.6, 35.45], [4.64, 0.78, 35.01], [1.12, 3.78, 34.56], [3.59, 2.96, 34.12], [1.2, 6.26, 33.87], [3.51, 5.43, 33.42], [2.25, 0.87, 32.99], [4.57, 0.02, 32.54], [2.17, 3.35, 32.26], [4.63, 2.5, 31.82], [1.13, 5.56, 31.39], [3.59, 4.72, 30.94], [1.2, 0.45, 30.68], [3.52, 7.21, 30.25], [2.22, 2.64, 29.76], [4.55, 1.78, 29.33], [2.23, 5.1, 29.04], [4.68, 4.22, 28.69], [1.19, 7.41, 28.2], [3.68, 6.47, 27.76], [1.16, 2.4, 27.38], [3.55, 1.48, 26.91]], "largest_force_eV_per_A": 0.037}, "notes_on_the_results": {"warnings": ["TeO₂'s bare levels, and so the dipole, are those of its partly filled plane, and may be far from a real surface's. So may the line-up, where the crystals hardly bond.", "The joined cell has rearranged, moving an atom of O in TeO₂ by 3.6 Å, and another search could end elsewhere.", "The crystals have begun to react or mix, and the values include that. These atoms have lost at least half of their shortest bonds to their own crystal, and are bonded to the other: 2 O of TeO₂ (from Te to Si) and 1 Te of TeO₂ (from O to Si)."]}, "run_times": ["structure search with the learned potential PET-MAD and D3 (80 atoms): 326 s on 16 vCPUs (AMD EPYC).", "r²SCAN+rVV10 potentials and edges of a bulk crystal in our DFT code (12 atoms): 5 s on 16 vCPUs (AMD EPYC).", "HSE06 band edges of a bulk crystal in our DFT code (12 atoms): 10 s on 16 vCPUs (AMD EPYC).", "r²SCAN+rVV10 relaxation of a slab in our DFT code, 5 runs (32 to 80 atoms): 29 to 311 s each on 16 vCPUs (AMD EPYC).", "r²SCAN+rVV10 single point of a slab in our DFT code, 5 runs (32 to 80 atoms): 25 to 177 s each on 16 vCPUs (AMD EPYC, Intel Xeon)."]}